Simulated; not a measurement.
{"formula": "RuPtP", "space_group": "Pnma", "property": "Bader charges", "method": {"name": "r²SCAN, with Bader's analysis of the density", "program": "our DFT code", "known_error": "In our tests on over 100 crystals, our DFT code's and VASP's mean charges of an element differed by 0.01 e in the median, and by about 0.3 e at most, in perchlorates, where our DFT code's match a calculation with all the electrons."}, "notes": ["A Bader charge is not an oxidation state: in a salt it's usually smaller, and in an alloy it also counts how the atoms share the space.", "Our own script averages the atoms' charges, and gives any maximum of the density on a bond between two like atoms of a non-metal or metalloid to those atoms.", "Electrons between the atoms, as in an electride, count as an atom's unless the density has a maximum there.", "The values leave out spin–orbit coupling."], "caution": "The crystal's structure or ground state is in some doubt; see the notes after the results.", "structure": {"cell": {"a": 8.045, "b": 3.846, "c": 5.641}, "sites": [["Ru", "4c", 0.1247, 0.25, 0.0506], ["Pt", "4c", 0.1167, 0.25, 0.5527], ["P", "4c", 0.3567, 0.25, 0.3114]], "relaxed_in": "r²SCAN", "starting_structure": "a guess, made by putting other elements into another crystal's structure, and relaxing or resizing it with learned potentials"}, "values": {"mean_charges_e": {"Ru": 0.17, "Pt": -0.3, "P": 0.13}, "mean_basin_volumes_Å3": {"Ru": 14.6, "Pt": 17.7, "P": 11.3}}, "ground_state": {"method": "r²SCAN", "program": "our DFT code", "energy_above_hull_meV_per_atom": 0, "magnetic_order": "none"}, "notes_on_the_results": {"notes": ["The remaining notes are on the crystal's structure and ground state.", "Learned potentials relaxed some other structures of this formula and put them higher, and DFT didn't calculate them, so one may still be lower."]}, "run_times": {"this_property": ["Our DFT code, r²SCAN single point with Bader charges (12 atoms, 540 k-points): 17 s on 16 vCPUs (AMD EPYC)."]}}